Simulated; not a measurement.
{"formula": "SrSAt", "space_group": "C2/m", "property": "Bader charges", "method": {"name": "r²SCAN+rVV10, with Bader's analysis of the density", "program": "our DFT code", "known_error": "In our tests on over 100 crystals, our DFT code's and VASP's mean charges of an element differed by 0.01 e in the median, and by about 0.3 e at most, in perchlorates, where our DFT code's match a calculation with all the electrons."}, "notes": ["A Bader charge is not an oxidation state: in a salt it's usually smaller, and in an alloy it also counts how the atoms share the space.", "Our own script averages the atoms' charges, and gives any maximum of the density on a bond between two like atoms of a non-metal or metalloid to those atoms.", "The values leave out spin–orbit coupling.", "The remaining notes are on the crystal's structure and ground state.", "Nearly all the compounds of At from which the hull is built are copies of like elements' compounds, so a missing competing phase is likelier than usual.", "Spin–orbit coupling, left out unless a result names it, is strong in At. In our r²SCAN tests it raised four astatides' formation energies by 0.2 eV per At atom, lowered KAtF₄'s by as much, and narrowed the astatides' gaps by up to 0.9 eV.", "The gap in r²SCAN+rVV10 is typically 20 to 30% too narrow, by our tests.", "With spin–orbit coupling a gap in r²SCAN+rVV10 is usually too narrow, so it needn't be nearer the real one than the gap without."], "values": {"mean_charges_e": {"Sr": 1.53, "S": -0.83, "At": -0.7}, "mean_basin_volumes_Å3": {"Sr": 20.1, "S": 30.9, "At": 59.0}}, "structure": {"cell": {"a": 7.789, "b": 5.206, "c": 11.252, "beta": 104.46}, "sites": [["Sr", "4i", 0.1681, 0, 0.3247], ["S", "4i", 0.4377, 0, 0.5747], ["At", "4i", 0.2568, 0, 0.8482]], "relaxed_in": "r²SCAN+rVV10", "starting_structure": "a guess, made by putting other elements into another crystal's structure, with its cell estimated from like compounds, by learned potentials and a fit to DFT's volumes"}, "ground_state": {"method": "r²SCAN+rVV10", "program": "our DFT code", "energy_above_hull_meV_per_atom": 27, "magnetic_order": "none"}, "run_times": {"this_property": ["Our DFT code, r²SCAN+rVV10 single point with Bader charges (6 atoms, 192 k-points): 41 s on 4 vCPUs (Intel Xeon)."]}}